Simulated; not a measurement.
{"formula": "Sc4Pt2Ga5", "space_group": "P2/m", "property": "orbital make-up of the electronic states", "method": {"name": "r²SCAN, with Löwdin's projections of the states", "program": "our DFT code", "known_error": "In our tests on 61 crystals, our DFT code and VASP agreed within 0.05 eV on a centre and 1 point on a share nine times in ten, but another choice of orbitals often changes a share by 10 to 60% of itself, and typically moves a centre by 0.1 eV, or by 0.3 for an early metal's d and 0.7 for a metal's p."}, "notes": ["Our DFT code projects the states on free atoms' orbitals, made orthogonal by Löwdin's method, and our own script averages over energy, so counts and shares are approximate.", "A shell's centre is the mean energy of the middle 80% of its filled states, over all its element's atoms, and its marks are the means around their 10% and 90% points. Its count includes its share of the bonds, so a formally empty shell has one too.", "Energies are from the Fermi level, and states are counted down to −12 eV, or −17 for Sc 3d, Ga 4s and Ga 4p. A shell may have gaps between its marks, so its centre is a mean and needn't be a level. Weight in a distant band can pull a mark far out, and the centre too.", "Densities of states are of both spins, and are converged to about 5%, except beside narrow peaks and in dips. Those at the Fermi level are averaged over about 0.1 eV, so beside a steep edge they take in its tail.", "The rest of the states lies in shells that aren't named, such as most elements' outer s, or in no orbital, as between the atoms. Most metals' empty p shells aren't projected on, so their neighbours' counts and shares take in part of that weight.", "The d shell of Sc is wide enough to take in part of the neighbours' states, so its weight in the filled states and at the Fermi level can be too high.", "These states are calculated without spin–orbit coupling, which would split Pt 5d."], "values": {"filled_shells": {"Sc 3d": {"electrons_per_atom": 1.8, "centre_eV": -2.28, "lower_mark_eV": -5.8, "upper_mark_eV": -0.3}, "Pt 5d": {"electrons_per_atom": 8.9, "centre_eV": -3.93, "lower_mark_eV": -5.3, "upper_mark_eV": -2.2}, "Ga 4s": {"electrons_per_atom": 1.2, "centre_eV": -6.39, "lower_mark_eV": -9.1, "upper_mark_eV": -2.4}, "Ga 4p": {"electrons_per_atom": 2.3, "centre_eV": -2.91, "lower_mark_eV": -7.2, "upper_mark_eV": -0.5}}, "states_at_the_fermi_level_per_eV_per_atom": 0.49, "mean_states_per_eV_per_atom_in_ranges_from_the_fermi_level": {"−1.5 to 0 eV": 0.54, "−0.3 to 0 eV": 0.46, "0 to 0.3 eV": 0.52, "0 to 1.5 eV": 0.53}, "shares_at_the_fermi_level_percent": {"Sc 3d": 51, "Ga 4p": 33, "Pt 5d": 5, "Ga 4s": 3, "the rest": 9}, "states_at_the_fermi_level_per_eV_per_atom_of_its_element": {"Sc 3d": 0.68, "Pt 5d": 0.13, "Ga 4s": 0.034, "Ga 4p": 0.35}}, "structure": {"cell": {"a": 6.898, "b": 3.227, "c": 9.048, "beta": 94.12}, "sites": [["Sc", "2m", 0.2495, 0, 0.5563], ["Sc", "2m", 0.3288, 0, 0.1209], ["Pt", "2n", 0.4287, 0.5, 0.3535], ["Ga", "1b", 0, 0.5, 0], ["Ga", "2n", 0.0504, 0.5, 0.3025], ["Ga", "2n", 0.3108, 0.5, 0.8435]], "relaxed_in": "r²SCAN", "starting_structure": "a guess, made by putting other elements into a known structure and scaling its cell"}, "ground_state": {"method": "r²SCAN", "program": "our DFT code", "energy_above_hull_meV_per_atom": 133, "magnetic_order": "none"}, "notes_on_the_results": {"notes": ["Within 1.5 eV of the Fermi level the density of states, per eV and atom and averaged over about 0.1 eV, is highest (0.69) at +1.25 eV. Within 1.5 eV of the Fermi level it is lowest (0.45) at −0.20 eV."]}, "run_times": {"this_property": ["Our DFT code, r²SCAN single point with density of states (11 atoms, 220 k-points, 1,600-point k-mesh for the density of states): 48 s on 16 vCPUs (Intel Xeon)."]}}